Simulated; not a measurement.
{"formula": "Na4MnN3", "space_group": "C2/c", "property": "Bader charges", "method": {"name": "r²SCAN, with Bader's analysis of the density", "program": "our DFT code", "known_error": "In our tests on over 100 crystals, our DFT code's and VASP's mean charges of an element differed by 0.01 e in the median, and by about 0.3 e at most, in perchlorates, where our DFT code's match a calculation with all the electrons."}, "notes": ["A Bader charge is not an oxidation state: in a salt it's usually smaller, and in an alloy it also counts how the atoms share the space.", "Our own script averages the atoms' charges, and gives any maximum of the density on a bond between two like atoms of a non-metal or metalloid to those atoms.", "The remaining notes are on the crystal's structure and ground state.", "The gap in r²SCAN is typically 20 to 30% too narrow, by our tests."], "values": {"mean_charges_e": {"Na": 0.84, "Mn": 1.07, "N": -1.47}, "mean_basin_volumes_Å3": {"Na": 9.4, "Mn": 15.2, "N": 22.3}}, "structure": {"cell": {"a": 10.244, "b": 6.154, "c": 8.563, "beta": 117.35}, "sites": [["Na", "8f", 0.0907, 0.1794, 0.4621], ["Na", "8f", 0.2276, 0.3576, 0.1345], ["Mn", "4e", 0, 0.6178, 0.25], ["N", "4e", 0, 0.8873, 0.25], ["N", "8f", 0.16, 0.487, 0.3435]], "relaxed_in": "r²SCAN", "starting_structure": "a guess, made by putting other elements into another crystal's structure, and relaxing or resizing it with learned potentials"}, "ground_state": {"method": "r²SCAN", "program": "our DFT code", "energy_above_hull_meV_per_atom": 0, "magnetic_order": "none"}, "notes_on_the_results": {"notes": ["The remaining notes are on the crystal's structure and ground state.", "The crystal's relaxation began in space group Cc with 16 atoms in the primitive cell, and ended within 0.03 Å of the higher symmetry of space group C2/c."]}, "run_times": {"this_property": ["Our DFT code, r²SCAN single point with Bader charges (16 atoms, 189 k-points): 13 s on 16 vCPUs (AMD EPYC)."]}}